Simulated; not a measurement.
{"formula": "Nb2Mo3", "space_group": "I4/mmm", "property": "orbital make-up of the electronic states", "method": {"name": "r²SCAN, with Löwdin's projections of the states", "program": "our DFT code", "known_error": "In our tests on 61 crystals, our DFT code and VASP agreed within 0.05 eV on a centre and 1 point on a share nine times in ten, but another choice of orbitals often changes a share by 10 to 60% of itself, and typically moves a centre by 0.1 eV, or by 0.3 for an early metal's d and 0.7 for a metal's p."}, "notes": ["Our DFT code projects the states on free atoms' orbitals, made orthogonal by Löwdin's method, and our own script averages over energy, so counts and shares are approximate.", "A shell's centre is the mean energy of the middle 80% of its filled states, over all its element's atoms, and its marks are the means around their 10% and 90% points. Its count includes its share of the bonds, so a formally empty shell has one too.", "Energies are from the Fermi level, and states are counted down to −17 eV. A shell may have gaps between its marks, so its centre is a mean and needn't be a level. Weight in a distant band can pull a mark far out, and the centre too.", "Densities of states are of both spins, and are converged to about 5%, except beside narrow peaks and in dips. Those at the Fermi level are averaged over about 0.1 eV, so beside a steep edge they take in its tail.", "The rest of the states lies in shells that aren't named, such as most elements' outer s, or in no orbital, as between the atoms. Most metals' empty p shells aren't projected on, so their neighbours' counts and shares take in part of that weight."], "caution": "The crystal's structure or ground state is in some doubt; see the notes after the results.", "structure": {"cell": {"a": 3.199, "c": 16.093}, "sites": [["Nb", "4e", 0, 0, 0.4006], ["Mo", "2a", 0, 0, 0], ["Mo", "4e", 0, 0, 0.2033]], "relaxed_in": "r²SCAN", "starting_structure": "a guess, made by putting other elements into another crystal's structure, and relaxing or resizing it with learned potentials"}, "values": {"filled_shells": {"Nb 4d": {"electrons_per_atom": 4.1, "centre_eV": -2.22, "lower_mark_eV": -3.9, "upper_mark_eV": -0.7}, "Mo 4d": {"electrons_per_atom": 5.2, "centre_eV": -2.24, "lower_mark_eV": -4.0, "upper_mark_eV": -0.7}}, "states_at_the_fermi_level_per_eV_per_atom": 0.52, "mean_states_per_eV_per_atom_in_ranges_from_the_fermi_level": {"−1.5 to 0 eV": 1.16, "−0.3 to 0 eV": 0.64, "0 to 0.3 eV": 0.42, "0 to 1.5 eV": 0.57}, "shares_at_the_fermi_level_percent": {"Mo 4d": 53, "Nb 4d": 28, "the rest": 19}, "states_at_the_fermi_level_per_eV_per_atom_of_its_element": {"Nb 4d": 0.37, "Mo 4d": 0.46}}, "ground_state": {"method": "r²SCAN", "program": "our DFT code", "energy_above_hull_meV_per_atom": 0, "magnetic_order": "none"}, "notes_on_the_results": {"notes": ["Within 1.5 eV of the Fermi level the density of states, per eV and atom and averaged over about 0.1 eV, is highest (1.81) at −0.95 eV. It stays above half of that from −2.68 to −0.53 eV, which reaches beyond those 1.5 eV. Within 1.5 eV of the Fermi level it is lowest (0.36) at +0.35 eV.", "The remaining notes are on the crystal's structure and ground state.", "Learned potentials relaxed some other structures of this formula and put them higher, and DFT didn't calculate them, so one may still be lower."]}, "run_times": {"this_property": ["Our DFT code, r²SCAN single point with density of states (5 atoms, 11×11×11 k-mesh, 21×21×21 k-mesh for the density of states): 13 s on 16 vCPUs (AMD EPYC)."]}}